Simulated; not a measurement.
{"formula": "Fr2RbTaTe4", "space_group": "I-42m", "property": "relaxed structure and formation energy", "method": {"name": "r²SCAN+rVV10", "program": "dft", "known_error": "On compounds with a large volume per atom in our tests, it missed measured formation enthalpies by 0.06 eV per atom and volumes by 1.7% on average."}, "notes": ["A learned potential took the relaxation's first steps, and DFT finished it. No distortion of lower symmetry was looked for, except any that an order of spins or orbitals brings, so the crystal may be unstable against one.", "The values with spin–orbit coupling rest on a further run, with no atom moved. All the others leave it out.", "The hull is built from a list of measured and predicted phases of these elements, in the same method. Most of those were relaxed by a learned potential and then loosely by DFT, which in a few left the potential's cell as it was.", "Our list of phases has no other structure of this formula, so none was compared.", "Nearly all the compounds of Fr from which the hull is built are copies of like elements' compounds, so a missing competing phase is likelier than usual.", "Francium has no stable isotope, so this crystal is radioactive.", "The gap in r²SCAN+rVV10 is typically 20 to 30% too narrow, by our tests.", "With spin–orbit coupling a gap in r²SCAN+rVV10 is usually too narrow, so it needn't be nearer the real one than the gap without."], "caution": "Some of these results are doubtful; see the notes after them.", "values": {"formation_energy_eV_per_atom": -0.926, "energy_above_hull_meV_per_atom": 13, "band_gap_eV": 1.69, "gap_is_direct": true, "least_direct_gap_eV": 1.69, "density_g_per_cm3": 5.44, "volume_Å3_per_atom": 46.66, "magnetic_order": "none", "formation_energy_with_spin_orbit_eV_per_atom": -0.927, "band_gap_with_spin_orbit_eV": 1.55, "least_direct_gap_with_spin_orbit_eV": 1.55, "dimensions_of_bonding": 3, "is_polar": false, "nearest_neighbours_Å": {"Ta–Te": 2.62, "Rb–Te": 3.55, "Fr–Te": 3.78}, "neighbours": {"Fr": "8 Te (4 at 3.78 and 4 at 4.48 Å) and 2 Fr at 4.35 Å [FrTe₈ triangular dodecahedron]", "Rb": "4 Te at 3.55 Å [RbTe₄, with angles of 74 and 130°]", "Ta": "4 Te at 2.62 Å [TaTe₄ tetrahedron]", "Te": "1 Ta at 2.62 Å, 1 Rb at 3.55 Å and 4 Fr (2 at 3.78 and 2 at 4.48 Å)"}, "lowest_mixture_of_other_formulas": [{"formula": "Fr3TaTe4", "space_group": "I-43m", "share_of_atoms": 0.667, "formation_energy_eV_per_atom": -0.92, "structure_is_by_analogy": true}, {"formula": "Rb3TaTe4", "space_group": "Pnma", "share_of_atoms": 0.333, "formation_energy_eV_per_atom": -0.977, "structure_is_by_analogy": true}], "energy_above_that_mixture_meV_per_atom": 13}, "structure": {"cell": {"a": 9.261, "c": 8.704}, "sites": [["Fr", "4c", 0, 0.5, 0], ["Rb", "2a", 0, 0, 0], ["Ta", "2b", 0, 0, 0.5], ["Te", "8i", 0.1634, 0.1634, 0.3257]], "relaxed_in": "r²SCAN+rVV10", "before_relaxation": {"source": "a guess, made by putting other elements into another crystal's structure, with its cell estimated from like compounds, by learned potentials and a fit to DFT's volumes", "space_group": "I-42m", "cell": {"a": 9.3, "c": 8.905}, "sites": [["Fr", "4c", 0, 0.5, 0], ["Rb", "2a", 0, 0, 0], ["Ta", "2b", 0, 0, 0.5], ["Te", "8i", 0.1643, 0.1643, 0.3278]]}}, "notes_on_the_results": {"notes": ["In a separate calculation of its elastic constants at 0 K, a strain lowered the structure's energy, so it came out mechanically unstable. These values are for it undistorted.", "The formation energy is relative to bcc Fr (a calculated form, as the solid has never been made), bcc Rb, bcc Ta and trigonal Te.", "The relaxed crystal is itself among the listed phases, one built by analogy with a form of Cs₂RbTaTe₄.", "No moments survive from a start with parallel spins.", "The band gap is direct, at the zone-boundary point k = (1, 0, 0). Here k is in the reciprocal axes of the conventional cell."]}, "run_times": {"relaxation_and_ground_state": ["The learned potential PET-MAD, first guess at the structure, which DFT may not use (8 atoms): 8 s on 4 vCPUs (AMD EPYC).", "r²SCAN+rVV10 single point, 2 runs (8 atoms, 3×3×3 k-mesh): 30 s and 1.8 min (spin-polarised) on 4 vCPUs (Intel Xeon).", "r²SCAN+rVV10 relaxation (8 atoms, 3×3×3 k-mesh, 7 steps): 2.7 min on 4 vCPUs (Intel Xeon).", "r²SCAN+rVV10 relaxation (8 atoms, 5×5×5 k-mesh, 2 steps): 40 s on 16 vCPUs (Intel Xeon).", "r²SCAN+rVV10 single point with band energies, 2 runs (8 atoms, 3×3×3 k-mesh): 32 s (bands at 3 k-points) and 64 s (bands at 38 k-points) on 4 vCPUs (Intel Xeon).", "r²SCAN+rVV10+SOC single point with band energies, 2 runs (8 atoms, 3×3×3 k-mesh): 75 s (bands at 7 k-points) and 2.2 min (with a search for the band edges over many further k-points) on 16 vCPUs (Intel Xeon).", "Together these used 93 vCPU-minutes."]}}